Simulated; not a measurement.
{"material": "Fd-3m LiGa(110) on Ia-3 Mg₃P₂(110)", "family": "metals on semiconductors and insulators", "design": {"substrate": "Mg3P2", "film": "LiGa", "fit": 1}, "method": "One abrupt interface between two stoichiometric slabs in vacuum, at 0 K, with the film strained to the substrate. Indices are on the axes of each space group's standard setting. Each crystal was relaxed beforehand in r²SCAN+rVV10 in VASP. The learned potential PET-MAD ranked its faces and endings, and with D3 chose the arrangement, and but for magnetic metals and some other magnets set the film's thinning and inner displacements and each slab's far face, which DFT holds as they are. r²SCAN+rVV10 in our DFT code (PAW, 480 eV, dipole correction) relaxed up to 6 Å on each side of the interface, and the same atoms of each slab alone, for up to three pairs of endings. The values are those of the pair with the highest work of separation less the cost of its two cuts, which is the potential's less what the bare slabs gain in DFT. Band edges are those of the unstrained bulk crystals in HSE06, plus any spin–orbit shift from r²SCAN in VASP, lined up by the atoms' potentials in each slab's middle, and followed to the interface along any field there.", "check_against_measurements": {"summary": "The barriers were compared with published measurements on 249 pairs, whatever face was measured and with a pair's two barriers related by its measured gap, and were 0.45 eV off for electrons and 0.53 for holes (root mean square), with the largest misses on wide gaps. Their differences between two substrates under one metal beat predicting none, though for electrons only narrowly without the gaps of over 5 eV, but those between two metals on one substrate didn't: they were 0.44 eV off against 0.38, though 70% of those measured at 0.2 eV or more had the right sign. The works were compared with those of 62 pairs, mostly from liquid drops on ceramics or glass and then raised by 28% (the median by which the solid metals' calculated surface energies exceed their liquids' measured surface tensions), and were 0.76 J/m² too high on average, most of all on nitrides, SiC and diamond, and their differences were worse than predicting none (1.04 against 0.54 J/m²). The dipole is unchecked. Where two metals' barriers were calculated to differ by 0.65 eV or more, the measured difference was typically a third of that, so a ranking of metals is the calculation's, and may not hold in real contacts. The 25 electron barriers that were calculated at 0.6 eV or less, with 1.5 eV or more for holes, were 0.5 eV too low on average. About a fifth of the library was added after this comparison: most of its magnets, ordered alloys and semimetals, every crystal of over 24 atoms, and those with Pr, Nd or a noble gas. Eleven electron barriers with those metals, seven of them Cr's, were then 0.77 eV off, or 0.43 without Cr on BN, which was 2.2 eV too low. Three more were stopped unfinished.", "properties": {"electron barrier": {"bar": "missed, with an error in a change of substrate of 0.63 eV, against a bar of 0.40 and 1.31 for predicting no change", "least_change_taken_as_resolved": "0.65 eV"}, "hole barrier": {"bar": "missed, with an error in a change of substrate of 0.80 eV, against a bar of 0.40 and 1.71 for predicting no change", "least_change_taken_as_resolved": "0.8 eV"}}, "failed": {"a barrier's change between two metals on one substrate": "an error of 0.44 eV, against a bar of 0.40 and 0.38 for predicting no change", "work of separation": "an error in a change of 1.04 J/m², against a bar of 0.45 and 0.54 for predicting no change"}}, "known_limit": "Against measurements of liquid metals on crystals with a gap, this method's works of separation did worse than predicting no change. They are those of ideal, clean faces, and can be many times the measured ones, above all on diamond, SiC and nitrides.", "warnings": ["Only those faces of Mg₃P₂ that have small cells were tried, so it may have one of lower energy.", "Nothing tests how far the two crystals would react in time, or whether this interface could be grown. Other faces, endings or oxygen contents can give very different values."], "caution": "Some of these results are doubtful; see the notes after them.", "substrate": {"formula": "Mg3P2", "space_group": "Ia-3", "lattice_lengths_A": [11.969, 11.969, 11.969], "face": "(110)", "cells_in_the_ending": 1, "outer_planes_before_relaxing": "Mg₃P₃, Mg₃P at 0.5 Å, Mg₄P₃ at 2.3 Å, Mg₂P at 2.5 Å", "on_the_relaxed_bare_face": "each element's outermost atom lies at a depth of 0.0 Å for P and 0.2 Å for Mg", "hse06_gap_eV": 2.23, "r2scan_rvv10_gap_without_spin_orbit_coupling_eV": 1.91, "spin_orbit_coupling_included": false, "bare_ionisation_energy_eV": 5.44, "bare_electron_affinity_eV": 3.21}, "film": {"formula": "LiGa", "space_group": "Fd-3m", "lattice_lengths_A": [6.139, 6.139, 6.139], "face": "(110)", "cells_in_the_ending": 1, "outer_planes_before_relaxing": "Li₂Ga₂, Li₂Ga₂ at 2.2 Å", "on_the_relaxed_bare_face": "each element's outermost atom lies at a depth of 0.0 Å for Li and 1.1 Å for Ga", "note": "The lattice lengths are the unstrained crystal's, and the bare levels the strained film's.", "bare_work_function_eV": 3.59}, "fit": "4 cells of LiGa(110) on 1 of Mg₃P₂(110), with [1-11] along [1-1-1], in 101.3 Å² and 196 atoms; the film is strained by −2.5% and −2.5% in the plane and +0.9% along its normal", "values": {"electron_barrier_eV": -0.09, "hole_barrier_eV": 2.32, "work_of_separation_J_per_m2": 1.18, "shortest_distance_across_A": 2.45, "interface_dipole_eV": 0.46}, "standard_errors": {"electron_barrier_eV": 0.2, "hole_barrier_eV": 0.2, "interface_dipole_eV": 0.2, "shortest_distance_across_A": 0.01}, "definitions": {"electron_barrier_eV": "The substrate's conduction edge less the Fermi level.", "hole_barrier_eV": "The Fermi level less the substrate's valence edge.", "work_of_separation_J_per_m2": "The energy to part the interface into two relaxed slabs, with the film still strained.", "shortest_distance_across_A": "The shortest distance between an atom of the substrate and one of the film.", "interface_dipole_eV": "How far joining raises the film's levels against the substrate's, from where a common vacuum level puts them.", "standard_errors": "Rough allowances for tied endings, a field in a slab, charge in r²SCAN's bands or a semimetal's gap on the k-mesh. They aren't statistical, and leave out the method's own error."}, "search": ["the learned potential PET-MAD, with D3's dispersion, relaxed 32 placings of 2 pairs of endings, and has a work of separation of 1.43 J/m² for this one", "Mg₃P₂ ends, before relaxing and in one cell of its face, in Mg₃P₃, Mg₃P at 0.5 Å, Mg₄P₃ at 2.3 Å, Mg₂P at 2.5 Å", "LiGa ends, before relaxing and in one cell of its face, in Li₂Ga₂, Li₂Ga₂ at 2.2 Å"], "other_endings": ["in the same DFT with Mg₃P₂ ending in Mg₄P₃, Mg₂P at 0.4 Å, Mg₃P₃ at 2.2 Å, Mg₃P at 2.5 Å, which ranks 0.00 J/m² behind: electron barrier −0.09 eV, hole barrier 2.32 eV, dipole +0.37 eV and work of separation 1.18 J/m², with a bare ionisation energy of 5.54 eV for Mg₃P₂ and Li–P nearest across (its joined cell's furthest atom, of Li, moved 0.26 Å; less sure, for charge in r²SCAN's own bands, a negative barrier and a rearranged bare slab)", "another pair of endings ties with the first, in this ranking or in the potential's alone, so its values could have come first"], "bonding": "shortest distance across 2.45 Å (Li–P, the film's atom first); contacts within 1.17 times their covalent radii and 0.7 Å of both atoms' shortest: Li–P 3.9 per nm² at 2.45–2.60 Å, Ga–P 2.0 per nm² at 2.53–2.62 Å, Ga–Mg 6.9 per nm² at 2.60–3.01 Å, Li–Mg 11.8 per nm² at 2.75–3.09 Å", "structure": {"cell_A": [[10.365, 0.0, 0.0], [-3.455, 9.772, 0.0], [0.0, 0.0, 46.08]], "symbols": "P Mg Mg Mg P P Mg Mg Mg P Mg Mg P Mg P P Mg P Mg Mg P Mg Mg Mg P P Mg Mg Mg P Mg Mg P Mg P P Mg P Mg Mg P Mg Mg Mg P P Mg Mg Mg P Mg Mg P Mg P P Mg P Mg Mg P Mg Mg Mg P P Mg Mg Mg P Mg Mg P Mg P P Mg P Mg Mg P Mg Mg Mg P P Mg Mg Mg P Mg Mg P Mg P P Mg P Mg Mg Li Li Ga Ga Li Li Ga Ga Li Li Ga Ga Li Li Ga Ga Li Li Ga Ga Li Li Ga Ga Li Li Ga Ga Li Li Ga Ga Li Li Ga Ga Li Li Ga Ga Li Li Ga Ga Li Li Ga Ga Li Li Ga Ga Li Li Ga Ga Li Li Ga Ga Li Li Ga Ga Li Li Ga Ga Li Li Ga Ga Li Li Ga Ga Li Li Ga Ga Li Li Ga Ga Li Li Ga Ga Li Li Ga Ga Li Li Ga Ga", "substrate_atoms": 100, "positions_from_the_learned_potential_A": [[1.97, 6.04, 6.68], [6.28, 9.11, 7.06], [5.91, 1.08, 6.97], [4.4, 5.84, 7.06], [4.92, 3.38, 6.94], [-1.82, 8.32, 6.87], [7.32, 3.67, 7.43], [2.37, 3.72, 7.33], [-0.38, 6.37, 7.21], [8.39, 1.4, 7.1], [-0.86, 9.65, 8.7], [2.41, 7.29, 8.81], [5.07, 7.51, 8.82], [-0.62, 2.53, 8.99], [-1.61, 4.9, 9.03], [1.68, 9.75, 9.08], [7.6, 7.21, 9.01], [1.86, 2.28, 9.29], [4.47, 2.45, 9.32], [7.69, 0.14, 9.32], [-1.57, 8.42, 10.99], [7.55, 3.7, 11.04], [4.53, 6.31, 11.02], [-0.59, 6.02, 11.13], [1.91, 6.34, 11.18], [8.79, 1.45, 11.18], [2.39, 3.88, 11.27], [0.93, 8.78, 11.33], [0.95, 0.95, 11.34], [5.03, 3.8, 11.37], [4.42, 9.77, 13.01], [-2.63, 7.52, 13.07], [8.47, 5.0, 13.09], [4.28, 2.16, 13.23], [5.18, 7.33, 13.29], [1.73, 2.44, 13.29], [-0.83, 2.73, 13.34], [1.89, 9.66, 13.49], [2.63, 7.14, 13.51], [5.94, 4.89, 13.56], [8.8, 1.11, 15.2], [2.49, 3.9, 15.27], [-0.97, 5.87, 15.27], [1.06, 1.01, 15.32], [-1.89, 8.32, 15.4], [5.02, 3.43, 15.4], [0.61, 8.66, 15.49], [5.85, 8.37, 15.54], [6.3, 1.2, 15.54], [1.56, 6.22, 15.6], [6.08, 4.79, 17.24], [9.31, 2.41, 17.3], [1.56, 2.56, 17.32], [2.85, 7.46, 17.47], [5.18, -0.0, 17.52], [-1.73, 4.89, 17.52], [4.06, 2.31, 17.57], [5.35, 7.21, 17.72], [-2.4, 7.36, 17.74], [0.83, 4.98, 17.8], [5.35, 3.55, 19.44], [0.61, 8.57, 19.5], [1.06, 1.4, 19.5], [6.3, 1.11, 19.55], [8.8, 1.45, 19.64], [1.89, 6.34, 19.64], [5.85, 8.76, 19.72], [7.88, 3.9, 19.77], [4.42, 5.87, 19.77], [-1.89, 8.67, 19.84], [0.97, 4.88, 21.45], [4.25, 2.62, 21.47], [5.01, 0.11, 21.57], [7.75, 7.04, 21.67], [1.71, 2.43, 21.8], [5.2, 7.33, 21.79], [2.64, 7.62, 21.77], [-1.55, 4.78, 21.99], [9.53, 2.27, 21.9], [-0.96, 9.77, 22.0], [1.9, 6.02, 23.65], [6.0, 8.76, 23.71], [5.89, 1.01, 23.7], [4.49, 5.92, 23.76], [5.03, 3.47, 23.8], [-1.84, 8.32, 23.88], [7.52, 3.78, 23.94], [2.39, 3.53, 23.99], [-0.58, 6.05, 24.03], [8.42, 1.29, 23.94], [-0.92, 9.64, 25.79], [2.29, 7.2, 25.79], [5.03, 7.41, 25.95], [-0.63, 2.37, 25.77], [-1.63, 4.83, 26.11], [1.68, 9.75, 26.1], [7.6, 7.16, 25.92], [1.87, 2.34, 26.22], [4.49, 2.55, 26.04], [7.72, 0.07, 26.03], [3.45, 4.73, 39.38], [0.77, 4.6, 39.4], [9.49, 2.27, 39.12], [1.65, 2.17, 39.12], [-0.03, 3.46, 36.95], [0.81, 0.98, 36.95], [2.55, 3.45, 36.96], [1.67, 5.87, 36.97], [3.4, 4.66, 34.76], [0.82, 4.67, 34.77], [9.45, 2.22, 34.74], [1.68, 2.22, 34.74], [-0.03, 3.46, 32.56], [0.81, 1.01, 32.57], [2.56, 3.45, 32.53], [1.68, 5.88, 32.59], [3.48, 4.76, 30.25], [0.85, 4.68, 30.35], [9.48, 2.24, 30.42], [1.67, 2.2, 30.37], [-0.14, 3.61, 28.14], [0.8, 1.0, 28.03], [2.57, 3.52, 28.28], [1.72, 5.92, 28.18], [6.91, 2.29, 39.38], [4.23, 2.16, 39.4], [-0.87, 9.6, 39.12], [1.65, 9.5, 39.12], [3.42, 1.02, 36.95], [0.81, 8.31, 36.95], [6.01, 1.01, 36.96], [5.12, 3.43, 36.97], [6.86, 2.22, 34.76], [4.27, 2.22, 34.77], [-0.91, 9.55, 34.74], [1.68, 9.55, 34.74], [3.4, 0.99, 32.57], [0.82, 8.31, 32.57], [6.0, 1.02, 32.52], [5.14, 3.45, 32.61], [6.95, 2.34, 30.25], [4.27, 2.21, 30.47], [-0.93, 9.54, 30.4], [1.65, 9.49, 30.38], [3.39, 1.03, 28.27], [0.82, 8.31, 28.02], [6.04, 1.0, 28.3], [5.15, 3.46, 28.4], [-0.0, 7.17, 39.38], [7.68, 7.05, 39.4], [6.04, 4.72, 39.12], [8.56, 4.62, 39.12], [6.88, 5.9, 36.95], [7.72, 3.43, 36.95], [-0.9, 5.9, 36.96], [-1.78, 8.31, 36.97], [-0.05, 7.1, 34.76], [7.73, 7.11, 34.77], [6.0, 4.66, 34.74], [8.59, 4.66, 34.74], [6.88, 5.92, 32.57], [7.73, 3.46, 32.53], [-0.91, 5.88, 32.54], [-1.78, 8.32, 32.57], [-0.03, 7.13, 30.36], [7.72, 7.1, 30.32], [6.02, 4.67, 30.47], [8.59, 4.66, 30.32], [6.86, 5.6, 28.18], [7.36, 3.17, 27.21], [-0.83, 6.03, 28.2], [-1.74, 8.39, 28.17], [6.91, 9.61, 39.38], [4.23, 9.49, 39.4], [2.58, 7.16, 39.12], [5.1, 7.06, 39.12], [3.42, 8.35, 36.95], [4.26, 5.87, 36.95], [6.01, 8.34, 36.96], [8.58, 0.98, 36.97], [6.86, 9.55, 34.76], [4.27, 9.55, 34.77], [2.54, 7.1, 34.74], [5.13, 7.11, 34.74], [3.41, 8.34, 32.54], [4.28, 5.89, 32.53], [5.99, 8.34, 32.53], [8.59, 1.0, 32.58], [6.88, 9.6, 30.39], [4.26, 9.56, 30.35], [2.51, 7.08, 30.43], [5.11, 7.07, 30.32], [3.51, 8.01, 28.23], [4.18, 5.48, 27.2], [6.08, 8.41, 28.24], [8.66, 1.12, 28.25]], "relaxed_positions_A": [[1.97, 6.04, 6.68], [6.28, 9.11, 7.06], [5.91, 1.08, 6.97], [4.4, 5.84, 7.06], [4.92, 3.38, 6.94], [-1.82, 8.32, 6.87], [7.32, 3.67, 7.43], [2.37, 3.72, 7.33], [-0.38, 6.37, 7.21], [8.39, 1.4, 7.1], [-0.86, 9.65, 8.7], [2.41, 7.29, 8.81], [5.07, 7.51, 8.82], [-0.62, 2.53, 8.99], [-1.61, 4.9, 9.03], [1.68, 9.75, 9.08], [7.6, 7.21, 9.01], [1.86, 2.28, 9.29], [4.47, 2.45, 9.32], [7.69, 0.14, 9.32], [-1.57, 8.42, 10.99], [7.55, 3.7, 11.04], [4.53, 6.31, 11.02], [-0.59, 6.02, 11.13], [1.91, 6.34, 11.18], [8.79, 1.45, 11.18], [2.39, 3.88, 11.27], [0.93, 8.78, 11.33], [0.95, 0.95, 11.34], [5.03, 3.8, 11.37], [4.42, 9.77, 13.01], [-2.63, 7.52, 13.07], [8.47, 5.0, 13.09], [4.28, 2.16, 13.23], [5.18, 7.33, 13.29], [1.73, 2.44, 13.29], [-0.83, 2.73, 13.34], [1.89, 9.66, 13.49], [2.63, 7.14, 13.51], [5.94, 4.89, 13.56], [8.8, 1.11, 15.2], [2.49, 3.9, 15.27], [-0.97, 5.87, 15.27], [1.06, 1.01, 15.32], [-1.89, 8.32, 15.4], [5.02, 3.43, 15.4], [0.61, 8.66, 15.49], [5.85, 8.37, 15.54], [6.3, 1.2, 15.54], [1.56, 6.22, 15.6], [6.08, 4.79, 17.24], [9.31, 2.41, 17.3], [1.56, 2.56, 17.32], [2.85, 7.46, 17.47], [5.18, 0.0, 17.52], [-1.73, 4.89, 17.52], [4.06, 2.31, 17.57], [5.35, 7.21, 17.72], [-2.4, 7.36, 17.74], [0.83, 4.98, 17.8], [5.35, 3.55, 19.44], [0.61, 8.57, 19.5], [1.06, 1.4, 19.5], [6.3, 1.11, 19.55], [8.8, 1.45, 19.64], [1.89, 6.34, 19.64], [5.85, 8.76, 19.72], [7.88, 3.9, 19.77], [4.42, 5.87, 19.77], [-1.89, 8.67, 19.84], [0.96, 4.88, 21.47], [4.25, 2.62, 21.49], [5.0, 0.11, 21.54], [7.75, 7.03, 21.69], [1.71, 2.43, 21.77], [5.19, 7.32, 21.73], [2.64, 7.63, 21.79], [-1.57, 4.76, 21.97], [9.53, 2.26, 21.94], [-0.98, 9.76, 22.04], [1.9, 6.0, 23.63], [5.95, 8.74, 23.71], [5.87, 0.98, 23.73], [4.49, 5.9, 23.73], [5.02, 3.44, 23.78], [-1.88, 8.3, 23.88], [7.51, 3.79, 23.99], [2.38, 3.5, 24.01], [-0.58, 6.05, 24.05], [8.42, 1.29, 23.96], [-0.92, 9.62, 25.83], [2.31, 7.19, 25.8], [4.99, 7.39, 25.76], [-0.62, 2.38, 25.83], [-1.61, 4.83, 26.06], [1.69, 9.75, 26.06], [7.54, 7.13, 25.97], [1.89, 2.32, 26.22], [4.52, 2.57, 26.1], [7.74, 0.04, 26.08], [3.45, 4.73, 39.47], [0.77, 4.6, 39.49], [9.49, 2.27, 39.21], [1.65, 2.17, 39.21], [-0.03, 3.46, 37.04], [0.8, 0.98, 37.04], [2.55, 3.45, 37.05], [1.67, 5.87, 37.06], [3.4, 4.66, 34.85], [0.82, 4.67, 34.86], [9.45, 2.22, 34.83], [1.68, 2.22, 34.83], [-0.03, 3.46, 32.67], [0.82, 1.02, 32.66], [2.56, 3.46, 32.58], [1.67, 5.87, 32.66], [3.49, 4.76, 30.35], [0.85, 4.69, 30.43], [9.48, 2.27, 30.48], [1.66, 2.21, 30.41], [-0.09, 3.58, 28.24], [0.81, 0.98, 28.07], [2.58, 3.55, 28.32], [1.74, 5.94, 28.22], [6.91, 2.28, 39.47], [4.22, 2.16, 39.49], [-0.87, 9.6, 39.21], [1.65, 9.5, 39.21], [3.42, 1.02, 37.04], [0.8, 8.31, 37.04], [6.0, 1.01, 37.05], [5.12, 3.43, 37.06], [6.85, 2.22, 34.85], [4.27, 2.22, 34.86], [-0.92, 9.55, 34.83], [1.68, 9.55, 34.83], [3.41, 1.0, 32.69], [0.82, 8.32, 32.65], [6.01, 1.02, 32.58], [5.14, 3.44, 32.68], [6.94, 2.33, 30.38], [4.28, 2.21, 30.54], [-0.91, 9.56, 30.46], [1.66, 9.49, 30.41], [3.4, 1.05, 28.34], [0.81, 8.33, 28.05], [6.04, 1.03, 28.36], [5.16, 3.47, 28.45], [-0.0, 7.17, 39.47], [7.68, 7.04, 39.49], [6.04, 4.71, 39.21], [8.56, 4.61, 39.21], [6.88, 5.9, 37.04], [7.71, 3.43, 37.04], [-0.91, 5.89, 37.05], [-1.79, 8.31, 37.06], [-0.06, 7.1, 34.85], [7.73, 7.11, 34.86], [5.99, 4.66, 34.83], [8.59, 4.66, 34.83], [6.88, 5.91, 32.69], [7.74, 3.46, 32.61], [-0.9, 5.9, 32.59], [-1.78, 8.33, 32.64], [-0.02, 7.15, 30.45], [7.72, 7.13, 30.45], [6.02, 4.68, 30.55], [8.58, 4.66, 30.36], [6.86, 5.72, 28.36], [7.45, 3.26, 27.41], [-0.81, 6.02, 28.25], [-1.76, 8.36, 28.21], [6.91, 9.61, 39.47], [4.22, 9.49, 39.49], [2.58, 7.16, 39.21], [5.1, 7.06, 39.21], [3.42, 8.35, 37.04], [4.26, 5.87, 37.04], [6.0, 8.34, 37.05], [8.58, 0.98, 37.06], [6.85, 9.55, 34.85], [4.27, 9.55, 34.86], [2.54, 7.1, 34.83], [5.13, 7.11, 34.83], [3.4, 8.33, 32.66], [4.27, 5.89, 32.61], [6.0, 8.34, 32.6], [8.58, 0.99, 32.64], [6.91, 9.65, 30.51], [4.27, 9.55, 30.45], [2.52, 7.09, 30.49], [5.1, 7.07, 30.37], [3.49, 8.11, 28.33], [4.27, 5.59, 27.33], [6.08, 8.42, 28.37], [8.65, 1.1, 28.3]], "largest_force_eV_per_A": 0.032}, "notes_on_the_results": {"warnings": ["The Fermi level has reached r²SCAN's own conduction band, whose carriers hold it back, so the barriers are less sure. The edges are read just behind the relaxed atoms.", "A negative barrier's size isn't reliable, since the edges were corrected after the charge had settled, and the k-mesh misses the band's extremum. It means that there is little or no barrier, and that the other is about the gap.", "Alone, the slab of LiGa has rearranged, moving an atom of Li by 1.2 Å, much as in the joined cell. Its bare levels are that slab's, and the work is measured against it."]}, "run_times": ["structure search with the learned potential PET-MAD and D3 (196 atoms): 559 s on 16 vCPUs (AMD EPYC).", "r²SCAN+rVV10 potentials and edges of a bulk crystal in our DFT code (40 atoms): 16 s on 16 vCPUs (Intel Xeon).", "HSE06 band edges of a bulk crystal in our DFT code (40 atoms): 53 s on 16 vCPUs (Intel Xeon).", "r²SCAN+rVV10 relaxation of a slab in our DFT code, 5 runs (96 to 196 atoms): 73 to 510 s each on 16 vCPUs (AMD EPYC).", "r²SCAN+rVV10 single point of a slab in our DFT code, 5 runs (96 to 196 atoms): 90 to 686 s each on 16 vCPUs (AMD EPYC, Intel Xeon)."]}